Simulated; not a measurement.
{"material": "Pnnm CuSe₂(010) on F-43m ZnS(100)", "family": "metals on semiconductors and insulators", "design": {"substrate": "ZnS", "film": "CuSe2", "fit": 1}, "method": "One abrupt interface between two stoichiometric slabs in vacuum, at 0 K, with the film strained to the substrate. Indices are on the axes of each space group's standard setting. Each crystal was relaxed beforehand in r²SCAN+rVV10 in VASP. The learned potential PET-MAD ranked its faces and endings, and with D3 chose the arrangement, and but for magnetic metals and some other magnets set the film's thinning and inner displacements and each slab's far face, which DFT holds as they are. r²SCAN+rVV10 in our DFT code (PAW, 480 eV, dipole correction) relaxed up to 6 Å on each side of the interface, and the same atoms of each slab alone, for up to three pairs of endings. The values are those of the pair with the highest work of separation less the cost of its two cuts, which is the potential's less what the bare slabs gain in DFT. Band edges are those of the unstrained bulk crystals in HSE06, plus any spin–orbit shift from r²SCAN in VASP, lined up by the atoms' potentials in each slab's middle, and followed to the interface along any field there.", "check_against_measurements": {"summary": "The barriers were compared with published measurements on 249 pairs, whatever face was measured and with a pair's two barriers related by its measured gap, and were 0.45 eV off for electrons and 0.53 for holes (root mean square), with the largest misses on wide gaps. Their differences between two substrates under one metal beat predicting none, though for electrons only narrowly without the gaps of over 5 eV, but those between two metals on one substrate didn't: they were 0.44 eV off against 0.38, though 70% of those measured at 0.2 eV or more had the right sign. The works were compared with those of 62 pairs, mostly from liquid drops on ceramics or glass and then raised by 28% (the median by which the solid metals' calculated surface energies exceed their liquids' measured surface tensions), and were 0.76 J/m² too high on average, most of all on nitrides, SiC and diamond, and their differences were worse than predicting none (1.04 against 0.54 J/m²). The dipole is unchecked. Where two metals' barriers were calculated to differ by 0.65 eV or more, the measured difference was typically a third of that, so a ranking of metals is the calculation's, and may not hold in real contacts. The 25 electron barriers that were calculated at 0.6 eV or less, with 1.5 eV or more for holes, were 0.5 eV too low on average. About a fifth of the library was added after this comparison: most of its magnets, ordered alloys and semimetals, every crystal of over 24 atoms, and those with Pr, Nd or a noble gas. Eleven electron barriers with those metals, seven of them Cr's, were then 0.77 eV off, or 0.43 without Cr on BN, which was 2.2 eV too low. Three more were stopped unfinished.", "properties": {"electron barrier": {"bar": "missed, with an error in a change of substrate of 0.63 eV, against a bar of 0.40 and 1.31 for predicting no change", "least_change_taken_as_resolved": "0.65 eV"}, "hole barrier": {"bar": "missed, with an error in a change of substrate of 0.80 eV, against a bar of 0.40 and 1.71 for predicting no change", "least_change_taken_as_resolved": "0.8 eV"}}, "failed": {"a barrier's change between two metals on one substrate": "an error of 0.44 eV, against a bar of 0.40 and 0.38 for predicting no change", "work of separation": "an error in a change of 1.04 J/m², against a bar of 0.45 and 0.54 for predicting no change"}}, "known_limit": "Against measurements of liquid metals on crystals with a gap, this method's works of separation did worse than predicting no change. They are those of ideal, clean faces, and can be many times the measured ones, above all on diamond, SiC and nitrides. Our DFT code often warns that a k-mesh, which is shifted off Γ, lacks the crystal's symmetry. For 107 bulk crystals with that warning, the HSE06 gaps were within 0.1 eV of VASP's. Its effect on the slabs is untested.", "warnings": ["Nothing tests how far the two crystals would react in time, or whether this interface could be grown. Other faces, endings or oxygen contents can give very different values."], "caution": "Some of these results are doubtful; see the notes after them.", "substrate": {"formula": "ZnS", "space_group": "F-43m", "lattice_lengths_A": [5.37, 5.37, 5.37], "face": "(100)", "cells_in_the_ending": 2, "outer_planes_before_relaxing": "Zn, S₂ at 1.3 Å, Zn₂ at 2.7 Å", "on_the_relaxed_bare_face": "each element's outermost atom lies at a depth of 0.0 Å for Zn and 0.2 Å for S", "hse06_gap_eV": 3.4, "r2scan_rvv10_gap_without_spin_orbit_coupling_eV": 2.7, "spin_orbit_coupling_included": true, "bare_ionisation_energy_eV": 6.29, "bare_electron_affinity_eV": 2.89}, "film": {"formula": "CuSe2", "space_group": "Pnnm", "lattice_lengths_A": [5.006, 6.195, 3.737], "face": "(010)", "cells_in_the_ending": 1, "outer_planes_before_relaxing": "Se, Cu at 0.7 Å, Se at 1.4 Å", "on_the_relaxed_bare_face": "each element's outermost atom lies at a depth of 0.0 Å for Se and 0.9 Å for Cu", "note": "The lattice lengths are the unstrained crystal's, and the bare levels the strained film's.", "bare_work_function_eV": 5.26}, "fit": "6 cells of CuSe₂(010) on 8 of ZnS(100), with [001] along [01-1], in 115.4 Å² and 184 atoms; the film is strained by +1.6% and +1.1% in the plane and −1.5% along its normal", "values": {"electron_barrier_eV": 2.87, "hole_barrier_eV": 0.54, "work_of_separation_J_per_m2": 0.41, "shortest_distance_across_A": 2.54, "interface_dipole_eV": -0.49}, "standard_errors": {}, "definitions": {"electron_barrier_eV": "The substrate's conduction edge less the Fermi level.", "hole_barrier_eV": "The Fermi level less the substrate's valence edge.", "work_of_separation_J_per_m2": "The energy to part the interface into two relaxed slabs, with the film still strained.", "shortest_distance_across_A": "The shortest distance between an atom of the substrate and one of the film.", "interface_dipole_eV": "How far joining raises the film's levels against the substrate's, from where a common vacuum level puts them."}, "search": ["the learned potential PET-MAD, with D3's dispersion, relaxed 32 placings of 2 pairs of endings, and has a work of separation of 0.47 J/m² for this one", "ZnS(100) is made neutral by a partly filled outer plane, and ends, before relaxing and in 2 cells of its face, in Zn, S₂ at 1.3 Å, Zn₂ at 2.7 Å", "CuSe₂ ends, before relaxing and in one cell of its face, in Se, Cu at 0.7 Å, Se at 1.4 Å"], "other_endings": ["in the same DFT with ZnS ending in S, Zn₂ at 1.3 Å, S₂ at 2.7 Å, which ranks 0.53 J/m² behind: electron barrier 0.51 eV, hole barrier 2.89 eV, dipole +0.07 eV and work of separation 0.17 J/m², with a bare ionisation energy of 8.09 eV for ZnS and Cu–S nearest across (its joined cell's furthest atom, of Zn, moved 0.59 Å)"], "bonding": "shortest distance across 2.54 Å (Se–Zn, the film's atom first); contacts within 1.17 times their covalent radii and 0.7 Å of both atoms' shortest: Se–Zn 3.5 per nm² at 2.54–2.74 Å", "structure": {"cell_A": [[0.0, 7.595, 0.0], [-15.19, 0.0, 0.0], [0.0, 0.0, 43.2]], "symbols": "Zn S S Zn Zn S S Zn Zn S S Zn Zn S S Zn Zn S S Zn Zn S S Zn Zn S S Zn Zn S S Zn Zn S S Zn Zn S S Zn Zn S S Zn Zn S S Zn Zn S S Zn Zn S S Zn Zn S S Zn Zn S S Zn Zn S S Zn Zn S S Zn Zn S S Zn Zn S S Zn Zn S S Zn Zn S S Zn Zn S S Zn Zn S S Zn Zn S S Zn Zn S S Zn Zn S S Zn Zn S S Zn Se Cu Se Se Cu Se Se Cu Se Se Cu Se Se Cu Se Se Cu Se Se Cu Se Se Cu Se Se Cu Se Se Cu Se Se Cu Se Se Cu Se Se Cu Se Se Cu Se Se Cu Se Se Cu Se Se Cu Se Se Cu Se Se Cu Se Se Cu Se Se Cu Se Se Cu Se Se Cu Se Se Cu Se", "substrate_atoms": 112, "positions_from_the_learned_potential_A": [[-5.7, 1.9, 6.68], [-7.81, 1.9, 6.88], [-7.39, 5.7, 6.87], [-7.6, 0.0, 8.26], [-7.6, 3.8, 8.26], [-5.7, 3.78, 9.62], [-9.5, 3.82, 9.62], [-5.7, 1.9, 10.98], [-9.49, 1.9, 10.96], [-7.6, 1.9, 12.3], [-7.6, 5.7, 12.3], [-11.39, 3.8, 13.64], [-7.6, 3.8, 13.64], [-5.7, 3.8, 14.98], [-9.49, 3.8, 14.98], [-5.7, 1.9, 16.33], [-9.49, 1.9, 16.33], [-7.6, 1.9, 17.67], [-7.6, 5.7, 17.67], [-11.39, 3.8, 19.02], [-7.56, 3.8, 19.01], [-5.69, 3.79, 20.38], [-9.46, 3.79, 20.31], [-9.47, 5.68, 21.68], [-9.47, 1.91, 21.68], [-7.6, 1.71, 23.07], [-7.61, 5.88, 23.07], [-7.3, 3.8, 23.58], [-9.5, 5.7, 6.68], [-11.61, 5.7, 6.88], [-11.19, 1.9, 6.87], [-11.39, 3.8, 8.26], [-11.39, 0.0, 8.26], [-9.5, 7.58, 9.62], [-13.29, 0.02, 9.62], [-9.49, 5.7, 10.98], [-13.29, 5.7, 10.96], [-11.39, 5.7, 12.3], [-11.39, 1.9, 12.3], [0.0, 0.0, 13.64], [-11.39, 0.0, 13.64], [-9.49, 0.0, 14.98], [-13.29, 0.0, 14.98], [-9.49, 5.7, 16.33], [-13.29, 5.7, 16.33], [-11.39, 5.7, 17.67], [-11.39, 1.9, 17.67], [-0.02, 7.59, 19.03], [-11.38, 7.59, 19.01], [-9.48, 7.59, 20.33], [-13.29, 7.59, 20.31], [-13.31, 1.9, 21.66], [-13.31, 5.69, 21.66], [-11.39, 5.51, 22.96], [-11.4, 2.08, 22.96], [-11.31, 0.0, 23.57], [-13.3, 1.9, 6.68], [-0.21, 1.9, 6.88], [-14.99, 5.7, 6.87], [-0.0, 0.0, 8.26], [-0.0, 3.8, 8.26], [-13.29, 3.78, 9.62], [-1.9, 3.82, 9.62], [-13.29, 1.9, 10.98], [-1.9, 1.9, 10.96], [-0.0, 1.9, 12.3], [0.0, 5.7, 12.3], [-3.8, 3.8, 13.64], [0.0, 3.8, 13.64], [-13.29, 3.8, 14.98], [-1.9, 3.8, 14.98], [-13.29, 1.9, 16.33], [-1.9, 1.9, 16.33], [0.0, 1.9, 17.67], [0.0, 5.7, 17.67], [-3.78, 3.8, 19.05], [-0.05, 3.8, 19.03], [-13.31, 3.8, 20.3], [-1.91, 3.79, 20.42], [-1.93, 5.74, 21.79], [-1.93, 1.85, 21.79], [-15.15, 1.72, 23.05], [-15.15, 5.87, 23.05], [-0.15, 3.79, 23.66], [-1.9, 5.7, 6.68], [-4.01, 5.7, 6.88], [-3.59, 1.9, 6.87], [-3.8, 3.8, 8.26], [-3.8, 0.0, 8.26], [-1.9, 7.58, 9.62], [-5.7, 0.02, 9.62], [-1.9, 5.7, 10.98], [-5.7, 5.7, 10.96], [-3.8, 5.7, 12.3], [-3.8, 1.9, 12.3], [-7.6, 0.0, 13.64], [-3.8, 0.0, 13.64], [-1.9, 0.0, 14.98], [-5.7, 0.0, 14.98], [-1.9, 5.7, 16.33], [-5.7, 5.7, 16.33], [-3.8, 5.7, 17.67], [-3.8, 1.9, 17.67], [-7.58, 7.59, 19.03], [-3.79, 7.59, 19.02], [-1.92, 7.59, 20.37], [-5.67, 7.59, 20.36], [-5.66, 1.89, 21.74], [-5.66, 5.7, 21.74], [-3.81, 5.55, 23.18], [-3.81, 2.04, 23.18], [-4.27, 7.59, 23.84], [-8.7, 1.89, 36.52], [-10.06, 3.79, 35.63], [-11.75, 1.89, 35.28], [-9.11, 3.79, 33.38], [-12.6, 1.9, 32.77], [-11.03, 3.79, 32.03], [-8.49, 1.89, 30.35], [-10.07, 3.79, 29.65], [-11.65, 1.9, 29.04], [-9.27, 3.79, 27.13], [-12.64, 1.95, 26.79], [-11.25, 3.8, 25.89], [-3.63, 1.89, 36.52], [-5.0, 3.79, 35.63], [-6.69, 1.89, 35.28], [-4.05, 3.79, 33.38], [-7.54, 1.9, 32.77], [-5.97, 3.79, 32.03], [-3.44, 1.9, 30.36], [-4.99, 3.79, 29.59], [-6.58, 1.88, 29.0], [-4.14, 3.79, 27.08], [-7.54, 1.85, 26.74], [-6.28, 3.8, 25.97], [-13.76, 1.89, 36.52], [-15.12, 3.79, 35.63], [-1.62, 1.89, 35.28], [-14.18, 3.79, 33.38], [-2.47, 1.9, 32.77], [-0.91, 3.79, 32.03], [-13.57, 1.89, 30.36], [-15.14, 3.79, 29.64], [-1.52, 1.89, 29.01], [-14.26, 3.79, 27.1], [-2.51, 1.86, 26.74], [-1.2, 3.79, 25.95], [-8.7, 5.69, 36.52], [-10.06, 7.59, 35.63], [-11.75, 5.69, 35.28], [-9.11, 7.59, 33.38], [-12.6, 5.69, 32.77], [-11.03, 7.59, 32.03], [-8.49, 5.69, 30.35], [-10.05, 7.59, 29.63], [-11.65, 5.69, 29.04], [-9.13, 7.59, 27.14], [-12.65, 5.65, 26.79], [-11.32, 7.59, 26.07], [-3.63, 5.69, 36.52], [-5.0, 7.59, 35.63], [-6.69, 5.69, 35.28], [-4.05, 7.59, 33.38], [-7.54, 5.69, 32.77], [-5.97, 7.59, 32.03], [-3.44, 5.68, 30.36], [-5.02, 7.59, 29.66], [-6.58, 5.71, 29.0], [-4.11, 7.59, 27.18], [-7.54, 5.75, 26.73], [-6.02, 7.59, 25.76], [-13.76, 5.69, 36.52], [-15.12, 7.59, 35.63], [-1.62, 5.69, 35.28], [-14.18, 7.59, 33.38], [-2.47, 5.69, 32.77], [-0.91, 7.59, 32.03], [-13.57, 5.69, 30.37], [-15.14, 7.59, 29.64], [-1.52, 5.69, 29.01], [-14.31, 7.59, 27.09], [-2.51, 5.73, 26.74], [-1.14, 7.59, 25.85]], "relaxed_positions_A": [[-5.7, 1.9, 6.68], [-7.81, 1.9, 6.88], [-7.39, 5.7, 6.87], [-7.6, 0.0, 8.26], [-7.6, 3.8, 8.26], [-5.7, 3.78, 9.62], [-9.5, 3.82, 9.62], [-5.7, 1.9, 10.98], [-9.49, 1.9, 10.96], [-7.6, 1.9, 12.3], [-7.6, 5.7, 12.3], [-11.39, 3.8, 13.64], [-7.6, 3.8, 13.64], [-5.7, 3.8, 14.98], [-9.49, 3.8, 14.98], [-5.7, 1.9, 16.33], [-9.49, 1.9, 16.33], [-7.6, 1.9, 17.67], [-7.6, 5.7, 17.67], [-11.4, 3.8, 19.01], [-7.56, 3.8, 19.0], [-5.7, 3.8, 20.39], [-9.47, 3.8, 20.32], [-9.48, 5.69, 21.66], [-9.48, 1.91, 21.66], [-7.63, 1.69, 23.09], [-7.63, 5.91, 23.09], [-7.44, 3.8, 23.46], [-9.5, 5.7, 6.68], [-11.61, 5.7, 6.88], [-11.19, 1.9, 6.87], [-11.39, 3.8, 8.26], [-11.39, 0.0, 8.26], [-9.5, 7.58, 9.62], [-13.29, 0.02, 9.62], [-9.49, 5.7, 10.98], [-13.29, 5.7, 10.96], [-11.39, 5.7, 12.3], [-11.39, 1.9, 12.3], [0.0, 0.0, 13.64], [-11.39, 0.0, 13.64], [-9.49, 0.0, 14.98], [-13.29, 0.0, 14.98], [-9.49, 5.7, 16.33], [-13.29, 5.7, 16.33], [-11.39, 5.7, 17.67], [-11.39, 1.9, 17.67], [-0.03, 7.59, 19.02], [-11.39, 7.59, 18.99], [-9.49, 7.59, 20.33], [-13.29, 7.59, 20.31], [-13.32, 1.9, 21.65], [-13.32, 5.69, 21.65], [-11.4, 5.5, 22.98], [-11.4, 2.1, 22.98], [-11.32, -0.0, 23.52], [-13.3, 1.9, 6.68], [-0.21, 1.9, 6.88], [-14.99, 5.7, 6.87], [-0.0, 0.0, 8.26], [-0.0, 3.8, 8.26], [-13.29, 3.78, 9.62], [-1.9, 3.82, 9.62], [-13.29, 1.9, 10.98], [-1.9, 1.9, 10.96], [0.0, 1.9, 12.3], [0.0, 5.7, 12.3], [-3.8, 3.8, 13.64], [0.0, 3.8, 13.64], [-13.29, 3.8, 14.98], [-1.9, 3.8, 14.98], [-13.29, 1.9, 16.33], [-1.9, 1.9, 16.33], [0.0, 1.9, 17.67], [0.0, 5.7, 17.67], [-3.78, 3.8, 19.03], [-0.05, 3.8, 19.02], [-13.32, 3.8, 20.31], [-1.91, 3.8, 20.42], [-1.93, 5.73, 21.78], [-1.93, 1.86, 21.78], [-15.15, 1.7, 23.06], [-15.15, 5.89, 23.06], [-0.13, 3.8, 23.6], [-1.9, 5.7, 6.68], [-4.01, 5.7, 6.88], [-3.59, 1.9, 6.87], [-3.8, 3.8, 8.26], [-3.8, 0.0, 8.26], [-1.9, 7.58, 9.62], [-5.7, 0.02, 9.62], [-1.9, 5.7, 10.98], [-5.7, 5.7, 10.96], [-3.8, 5.7, 12.3], [-3.8, 1.9, 12.3], [-7.6, 0.0, 13.64], [-3.8, 0.0, 13.64], [-1.9, 0.0, 14.98], [-5.7, 0.0, 14.98], [-1.9, 5.7, 16.33], [-5.7, 5.7, 16.33], [-3.8, 5.7, 17.67], [-3.8, 1.9, 17.67], [-7.57, 7.6, 19.02], [-3.79, 7.59, 19.01], [-1.92, 7.59, 20.38], [-5.68, 7.59, 20.38], [-5.66, 1.89, 21.75], [-5.66, 5.7, 21.75], [-3.81, 5.53, 23.19], [-3.81, 2.07, 23.19], [-4.18, 7.59, 23.77], [-8.72, 1.9, 36.56], [-10.08, 3.8, 35.66], [-11.77, 1.9, 35.32], [-9.13, 3.8, 33.41], [-12.62, 1.9, 32.8], [-11.05, 3.79, 32.07], [-8.5, 1.89, 30.33], [-10.05, 3.79, 29.69], [-11.65, 1.91, 29.04], [-9.21, 3.79, 27.07], [-12.63, 1.93, 26.79], [-11.24, 3.79, 25.9], [-3.65, 1.9, 36.56], [-5.01, 3.8, 35.66], [-6.7, 1.9, 35.32], [-4.07, 3.8, 33.41], [-7.56, 1.9, 32.8], [-5.99, 3.79, 32.07], [-3.45, 1.9, 30.34], [-5.0, 3.79, 29.62], [-6.57, 1.88, 29.0], [-4.12, 3.79, 27.06], [-7.52, 1.88, 26.71], [-6.21, 3.79, 25.9], [-13.78, 1.9, 36.56], [-15.14, 3.8, 35.66], [-1.64, 1.9, 35.32], [-14.19, 3.8, 33.41], [-2.49, 1.9, 32.8], [-0.92, 3.79, 32.07], [-13.59, 1.9, 30.35], [-15.14, 3.79, 29.67], [-1.52, 1.89, 29.01], [-14.22, 3.79, 27.01], [-2.51, 1.86, 26.73], [-1.2, 3.79, 25.94], [-8.72, 5.69, 36.56], [-10.08, 7.59, 35.66], [-11.77, 5.69, 35.32], [-9.13, 7.59, 33.41], [-12.62, 5.7, 32.8], [-11.05, 7.59, 32.07], [-8.5, 5.7, 30.33], [-10.05, 7.59, 29.66], [-11.65, 5.68, 29.04], [-9.1, 7.59, 27.1], [-12.63, 5.66, 26.79], [-11.27, 7.59, 26.06], [-3.65, 5.69, 36.56], [-5.01, 7.59, 35.66], [-6.7, 5.69, 35.32], [-4.07, 7.59, 33.41], [-7.56, 5.7, 32.8], [-5.99, 7.59, 32.07], [-3.45, 5.69, 30.34], [-5.01, 7.59, 29.69], [-6.57, 5.71, 29.0], [-4.1, 7.59, 27.11], [-7.52, 5.71, 26.71], [-6.05, 7.59, 25.75], [-13.78, 5.69, 36.56], [-15.14, 7.59, 35.66], [-1.64, 5.69, 35.32], [-14.19, 7.59, 33.41], [-2.49, 5.7, 32.8], [-0.92, 7.59, 32.07], [-13.59, 5.69, 30.35], [-15.14, 7.59, 29.67], [-1.52, 5.7, 29.01], [-14.29, 7.59, 27.05], [-2.51, 5.73, 26.73], [-1.13, 7.59, 25.84]], "largest_force_eV_per_A": 0.032}, "notes_on_the_results": {"warnings": ["ZnS's bare levels, and so the dipole, are those of its partly filled plane, and may be far from a real surface's. So may the line-up, where the crystals hardly bond."]}, "run_times": ["structure search with the learned potential PET-MAD and D3 (184 atoms): 259 s on 16 vCPUs (Intel Xeon).", "r²SCAN+rVV10 potentials and edges of a bulk crystal in our DFT code (2 atoms): 4 s on 16 vCPUs (AMD EPYC).", "HSE06 band edges of a bulk crystal in our DFT code (2 atoms): 9 s on 16 vCPUs (Intel Xeon).", "r²SCAN+rVV10 relaxation of a slab in our DFT code, 5 runs (72 to 184 atoms): 145 to 811 s each on 16 vCPUs (Intel Xeon).", "r²SCAN+rVV10 single point of a slab in our DFT code, 5 runs (72 to 184 atoms): 108 to 464 s each on 16 vCPUs (Intel Xeon)."]}